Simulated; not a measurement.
{"property": "segregation of a dopant, solute or vacancy to a planar fault", "host": "Ti", "host_structure": "hcp", "fault": "top of the slip by 1/3[-1 2 -1 0] on (1 0 -1 0)", "guest": "As on a site of Ti", "series": ["Guests on sites of Ti at the top of the slip by 1/3[-1 2 -1 0] on (1 0 -1 0) in hcp Ti"], "definition": "A segregation energy is that of the cell with the guest at a site, less that with it at the reference, 11.1 Å from the fault's middle. A negative one means that the fault binds the guest. The crystal has slipped by 0.35 of the vector, where its energy is highest, so a negative one lowers the barrier to slip.", "method": "r²SCAN, with plane waves and PAW, in a fixed periodic cell of 144 sites, in which the faults lie 23 Å apart and the guest 11.0 Å from its images. The learned potential PET-MAD, which knows no charge, relaxed 15 starts, with the guest or its neighbours pushed off each site. r²SCAN relaxed every atom, from each ideal site, keeping each start's symmetry, with each atomic plane's centre held sideways. The plane waves faded out smoothly about a cutoff of 390 eV, with Gaussian smearing of 0.2 eV, and energies are taken to zero width. It was relaxed on 3×3×1 k-points, and its energy is on 6×6×2. The DFT code's search for lower electronic states ran on each final structure, on the coarser mesh, and included magnetic ones. PBEsol and RPBE repeated the main sites as single points on r²SCAN's structures, at 330 and 330 eV. The structures were scaled by 0.989 for PBEsol and 1.011 for RPBE, which brings the pure host to that functional's own volume. There is no spin–orbit coupling, and no vibration or temperature. Neighbours are listed out to 3.51 Å, or to 1.22 times the nearest one's distance if that is more.", "known_errors": "These segregation energies haven't been checked against measurements. Wider or longer cells, or denser k-meshes, moved the energies of ten substitutional solutes in nonmagnetic elemental metals by 0.005 eV (5%) on average, and at most by 0.02. Larger cells weren't tried in compounds. A search with three times the starts and no symmetry changed one of 13 cases drawn at random, none of them an interstitial, by over 0.01 eV. That was Ni in TiN, by 0.06, which can leave its site in several directions. A metal's expansion is an estimate, corrected by the finer mesh's stress and a guessed stiffness, and can differ by 0.05 Å from its relaxed structure's.", "doubts": ["Some of these results are doubtful; see the notes after them."], "segregation_energy_on_the_site_nearest_the_fault's_middle_eV": {"PBEsol": 0.415, "RPBE": 0.346}, "lowest_site_near_the_fault": {"height_ang": -1.85, "segregation_energy_eV": {"PBEsol": -0.271, "RPBE": -0.364}}, "sites": [{"height_ang": -0.81, "segregation_energy_eV": {"PBEsol": 0.415, "RPBE": 0.346}, "r2SCAN": {"without_the_guest": {"neighbours_ang": "1 Ti at 2.703, 6 Ti at 2.935, 2 Ti at 2.994, 2 Ti at 3.014, 2 Ti at 3.416", "moment_muB": -0.44}, "neighbours_ang": "1 Ti at 2.693, 1 Ti at 2.758, 1 Ti at 2.772, 2 Ti at 2.863, 2 Ti at 2.868, 1 Ti at 2.876, 2 Ti at 2.969, 1 Ti at 3.120", "move_off_the_site_ang": 0.23, "moment_muB": 0.03}}, {"height_ang": -1.85, "segregation_energy_eV": {"PBEsol": -0.271, "RPBE": -0.364}, "r2SCAN": {"without_the_guest": {"neighbours_ang": "1 Ti at 2.703, 2 Ti at 2.801, 2 Ti at 2.898, 6 Ti at 2.935", "moment_muB": 0.41}, "neighbours_ang": "1 Ti at 2.667, 2 Ti at 2.753, 1 Ti at 2.820, 1 Ti at 2.851, 1 Ti at 2.862, 1 Ti at 2.877, 2 Ti at 2.914, 2 Ti at 2.934", "move_off_the_site_ang": 0.02, "moment_muB": 0.01}}, {"height_ang": -3.42, "r2SCAN": {"without_the_guest": {"neighbours_ang": "2 Ti at 2.801, 4 Ti at 2.898, 2 Ti at 2.936, 2 Ti at 2.957, 2 Ti at 2.994", "moment_muB": 0.0}, "neighbours_ang": "2 Ti at 2.767, 2 Ti at 2.829, 2 Ti at 2.846, 1 Ti at 2.861, 2 Ti at 2.873, 1 Ti at 2.882, 1 Ti at 2.898, 1 Ti at 3.033", "move_off_the_site_ang": 0.06, "moment_muB": 0.0}}, {"height_ang": -9.42, "r2SCAN": {"without_the_guest": {"neighbours_ang": "2 Ti at 2.866, 4 Ti at 2.879, 6 Ti at 2.936", "moment_muB": -0.01}, "neighbours_ang": "2 Ti at 2.817, 4 Ti at 2.832, 2 Ti at 2.867, 2 Ti at 2.883, 2 Ti at 2.891", "move_off_the_site_ang": 0.01, "moment_muB": 0.0}}, {"height_ang": 11.1, "role": "the reference", "stands_at_eV": 0.0, "r2SCAN": {"without_the_guest": {"neighbours_ang": "2 Ti at 2.866, 4 Ti at 2.876, 4 Ti at 2.936, 2 Ti at 2.943", "moment_muB": -0.0}, "neighbours_ang": "2 Ti at 2.814, 4 Ti at 2.830, 2 Ti at 2.875, 2 Ti at 2.886, 2 Ti at 2.896", "move_off_the_site_ang": 0.01, "moment_muB": 0.0}}], "clean_fault_r2SCAN": {"energy_mJ_per_m2": 294, "expansion_along_the_normal_ang": 0.18, "volume_for_each_site_ang3": 17.45}, "perfect_crystal_r2SCAN": {"space_group": "P6_3/mmc (194)", "unstrained_cell_to_which_the_indices_refer": {"a_ang": 2.936, "b_ang": 2.936, "c_ang": 4.639, "alpha": 90.0, "beta": 90.0, "gamma": 120.0}, "bulk_modulus_at_fixed_shape_and_sites_GPa": 117}, "structures_r2SCAN": {"about": "The atoms are those nearest the guest, in Å from it, with z along the fault's normal.", "cell_ang": [[5.872, -9.278, 0.0], [5.872, 9.278, 0.0], [0.44, 0.0, 23.067]], "at_a_height_of_-0.81_ang": ["As 0.000 0.000 0.000", "Ti 0.611 0.000 2.623", "Ti -2.745 0.000 0.266", "Ti -1.307 0.000 -2.445", "Ti 1.557 2.278 -0.765", "Ti 1.557 -2.278 -0.765", "Ti -1.311 2.367 -0.952", "Ti -1.311 -2.367 -0.952", "Ti 1.576 0.000 -2.406", "Ti -0.919 2.262 1.689", "Ti -0.919 -2.262 1.689", "Ti 3.109 0.000 0.257", "Ti 2.170 2.376 1.926", "Ti 2.170 -2.376 1.926", "Ti -2.454 0.000 2.927", "Ti 0.152 2.341 -3.410", "Ti 0.152 -2.341 -3.410", "Ti 3.547 0.000 2.877", "Ti 0.154 4.617 0.138", "Ti 0.154 -4.617 0.138", "Ti -3.857 -2.326 1.753", "Ti -3.857 2.326 1.753", "Ti -4.216 0.000 -2.421", "Ti -4.198 -2.312 -0.881", "Ti -4.198 2.312 -0.881", "Ti 0.559 2.281 4.344", "Ti 0.559 -2.281 4.344", "Ti -2.772 -2.334 -3.387", "Ti -2.772 2.334 -3.387", "Ti 0.154 0.000 -5.013"], "at_the_reference": ["As 0.000 0.000 0.000", "Ti 0.001 -2.290 -1.635", "Ti 0.001 2.290 -1.635", "Ti -1.424 -2.302 0.825", "Ti -1.424 2.302 0.825", "Ti 1.426 -2.302 0.825", "Ti 1.426 2.302 0.825", "Ti 1.414 0.000 2.502", "Ti -1.415 0.000 2.504", "Ti -2.886 0.000 -0.047", "Ti 2.886 0.000 -0.048", "Ti -1.475 0.000 -2.491", "Ti 1.477 0.000 -2.491", "Ti -2.989 -2.352 -1.715", "Ti -2.989 2.352 -1.715", "Ti 2.990 -2.353 -1.716", "Ti 2.990 2.353 -1.716", "Ti 0.000 -2.345 3.459", "Ti 0.000 2.345 3.459", "Ti 0.000 4.638 -0.018", "Ti 0.000 -4.638 -0.018", "Ti -1.463 -2.307 -4.207", "Ti -1.463 2.307 -4.207", "Ti 1.463 -2.307 -4.206", "Ti 1.463 2.307 -4.206", "Ti -4.383 -2.313 0.841", "Ti -4.383 2.313 0.841", "Ti 4.383 -2.313 0.841", "Ti 4.383 2.313 0.841", "Ti -2.920 -2.315 3.379"]}, "notes_on_the_results": {"doubts": ["r²SCAN gave the host's atoms moments of up to 0.61 μB, though it isn't a magnet, and magnetised the fault even without a guest. It tends to overstate metals' magnetism."]}, "run_times": ["r²SCAN relaxation of the perfect crystal, in the DFT code (2 atoms): 17 s on 8 vCPUs (AMD EPYC).", "r²SCAN single points of the perfect crystal, in the DFT code (18 atoms): 259 s on 8 vCPUs (AMD EPYC).", "r²SCAN relaxations and single points along a slip, in the DFT code, 2 runs (18 atoms): 1,032 to 3,156 s each on 16 vCPUs (AMD EPYC).", "a search of a guest's sites and forms on the learned potential PET-MAD (144 atoms): 34 s on 16 vCPUs (AMD EPYC).", "r²SCAN runs of the wide cell without a guest, in the DFT code, 2 runs (144 atoms): 161 to 595 s each on 16 vCPUs (AMD EPYC, Intel Xeon 6975P-C).", "r²SCAN relaxation and single point of a guest at one site, in the DFT code, 5 runs (144 atoms): 6,537 to 11,728 s each on 32 vCPUs (AMD EPYC, AMD EPYC 9755, Intel Xeon).", "PBEsol search for the perfect crystal's volume, in the DFT code (2 atoms): 5 s on 8 vCPUs (AMD EPYC).", "PBEsol single points on r²SCAN's structures, in the DFT code, 3 runs (144 atoms): 1,326 to 1,870 s each on 16 vCPUs (Intel Xeon).", "RPBE search for the perfect crystal's volume, in the DFT code (2 atoms): 7 s on 8 vCPUs (AMD EPYC).", "RPBE single points on r²SCAN's structures, in the DFT code, 3 runs (144 atoms): 1,727 to 2,481 s each on 16 vCPUs (Intel Xeon)."]}